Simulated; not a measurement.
{"property": "nucleation of a metal on a surface: a small cluster, flat against heaped", "metal": "Rh", "atoms": 2, "substrate": "bare β-Mo₂N(001)", "series": ["Rh clusters on bare β-Mo₂N(001), by the number of atoms", "Clusters of 2 atoms on bare β-Mo₂N(001), by the metal", "Clusters of 2 Rh atoms, by the substrate"], "slab": "The slab was cut from the bulk crystal, with 4 atomic layers. The lowest 2 are held at the bulk's places. Its cell has 96 atoms. In r²SCAN+rVV10 this slab is slightly lower with weak magnetic moments, which may be an artefact of the functional.", "method": "Plane-wave PAW DFT, with a dipole correction, a 3×3 k-mesh and 0.15 eV of Gaussian smearing, from which the energies are extrapolated to none. PBEsol (cutoff 510 eV) chose the structures. r²SCAN+rVV10 (510 eV) and RPBE (510 eV) relaxed those again wherever they give a value, with no wider search. All are on r²SCAN+rVV10's lattice. In the DFT code each final energy had a search for lower electronic states with collinear spins, which doesn't try every magnetic order. There is no spin–orbit, zero-point or thermal term, and no vibrations were calculated. The free atom is in each method's lowest state, which needn't be the real atom's.", "search": "The learned potentials PET-MAD-S v1.6.0 and PET-OMat-S v1.0.0 (with D3) and a third one relaxed 350 random, grown and altered starts, and any that split or came within 4.3 Å of its periodic image was dropped. PBEsol at 450 eV on a 2×2 k-mesh shifted off Γ began to relax 13 of their low structures, and went on with 6, of which 4 had the full settings. A potential also chose some of the relaxations' steps, but every structure here ends on DFT's own forces (at most 0.06 eV/Å, or 0.08 in the other relaxed methods).", "definitions": "A cluster is heaped if an atom sits on top of others, or stands over 1.2 Å above one and clearly further from the slab, so an upright one counts. Any other is called flat, and can be tilted, puckered or even three-dimensional. Either may be a saddle. One under which a bond of the slab has parted counts apart, as reacted. Reactions, alloying and defects weren't searched for. But for their difference, the energies are of the lower of flat and heaped, and a positive binding is a gain.", "known_errors": "This method missed our own marks against measurements. In r²SCAN+rVV10, dimers' binding on metals had a median error of 47% (0.09 eV; always guessing the measured median gives 34%), too strong in 6 of 14, with the right sign in 10 of 11 changes over 0.1 eV. Lone atoms' binding, nearly all on metals, had a median error of 26% (0.53 eV; always guessing the measured median gives 15%), too strong in 21 of 26, with the right sign in 48 of 62 changes over 0.1 eV. Whether the flat cluster of six is the lower gave the observed wetting in 50 of 59 pairs, and wrongly said 'wets' in 9 and 'does not wet' in 0, while guessing that metals alone are wetted gets 50. No nitride, silica or passivated face was among these. A search of twice the effort from another seed, on 25 random pairs of this sort, ended over 0.1 eV lower for 8 of 129 structures and as much higher for 1 (by at most 1.2 eV, or 11% of that one's binding against free atoms). It found 6 forms that the first hadn't, and missed 3. With a denser mesh (and a metal one layer thicker) or a wider sheet, the binding per atom of 12 clusters of four against free atoms moved by at most 0.09 eV (2%). Heaped less flat moved by at most 0.11 eV (10% of its mean size), but for one case whose new search missed the lowest heap, by 2.0 eV.", "doubts": ["Some of these results are doubtful; see the notes after them."], "energies_eV": {"heaped less flat, for the whole cluster (positive if flat is lower)": {"PBEsol": 2.38, "r²SCAN+rVV10": 2.15, "RPBE": 1.71}, "binding per atom, against lone adatoms": {"PBEsol": -0.31, "r²SCAN+rVV10": -0.3, "RPBE": -0.4}, "binding of the last atom, against a lone adatom": {"PBEsol": -0.61, "r²SCAN+rVV10": -0.59, "RPBE": -0.8}, "energy per atom over the bulk metal": {"PBEsol": 0.97, "r²SCAN+rVV10": 0.94, "RPBE": 0.79}, "binding per atom, against free atoms": {"PBEsol": 5.7, "r²SCAN+rVV10": 4.85, "RPBE": 4.19}}, "agreement_on_the_sign": {"heaped less flat, for the whole cluster (positive if flat is lower)": "all 3 methods agree", "binding per atom, against lone adatoms": "all 3 methods agree"}, "reacted_over_the_lowest_intact_in_PBEsol_eV": -1.02, "structures_in_PBEsol": {"surface_cell_ang": [[12.01, 0.0], [0.0, 12.01]], "flat": {"shape": "a line", "raised_atoms": 0, "distances_between_neighbours_ang": [2.8], "each_atom's_nearest_in_the_slab_ang": ["N 1.95", "Mo 2.50, Mo 2.57, Mo 2.68, Mo 2.83"], "heights_over_the_clean_slab's_highest_atom_but_H_ang": [1.45, 1.32], "largest_move_of_a_slab_atom_but_H_ang": 0.38, "bader_charge_e": -0.8, "atoms'_Hirshfeld_moments_muB": [0.0, 0.0], "moment_of_the_cell_muB": 0.0, "work_function_eV": 4.01, "binding_within_the_cluster_lifted_off_and_frozen_eV": 2.32, "binding_of_that_frozen_cluster_to_the_slab_eV": 9.09, "distance_to_its_periodic_image_ang": 9.4, "atoms_from_its_middle_ang": ["Rh -1.34 -0.40 0.07", "Rh 1.34 0.40 -0.07"], "nearest_slab_atoms_ang": ["N -1.48 0.85 -1.42", "Mo -2.99 -1.18 -1.60", "Mo 0.24 -1.14 -1.69", "Mo 0.22 2.08 -1.65", "Mo 3.05 -0.92 -1.65", "Mo 3.05 1.95 -1.71", "N 1.66 -2.60 -1.45"]}, "heaped": {"shape": "a line", "raised_atoms": 1, "distances_between_neighbours_ang": [2.25], "each_atom's_nearest_in_the_slab_ang": ["Mo 2.58, Mo 2.59, Mo 2.60, Mo 2.60", "Mo 4.25"], "heights_over_the_clean_slab's_highest_atom_but_H_ang": [1.24, 3.49], "largest_move_of_a_slab_atom_but_H_ang": 0.08, "bader_charge_e": -0.64, "atoms'_Hirshfeld_moments_muB": [0.2, 1.2], "moment_of_the_cell_muB": 1.4, "work_function_eV": 4.01, "binding_within_the_cluster_lifted_off_and_frozen_eV": 3.83, "binding_of_that_frozen_cluster_to_the_slab_eV": 5.19, "distance_to_its_periodic_image_ang": 12.0, "atoms_from_its_middle_ang": ["Rh 0.03 -0.03 -1.12", "Rh -0.03 0.03 1.12"], "nearest_slab_atoms_ang": ["Mo -1.46 1.45 -2.62", "Mo 1.52 -1.53 -2.62", "Mo 1.51 1.44 -2.67", "Mo -1.45 -1.52 -2.67", "Mo 0.03 -0.04 -4.42", "N 0.02 3.01 -2.41", "N -3.02 -0.03 -2.41", "N 3.08 -0.05 -2.41", "N 0.04 -3.09 -2.41"]}, "reacted": {"shape": "a line", "distances_between_neighbours_ang": [2.59], "each_atom's_nearest_in_the_slab_ang": ["Mo 2.58, Mo 2.61, Mo 2.69, Mo 2.77", "N 1.95"], "heights_over_the_clean_slab's_highest_atom_but_H_ang": [1.35, 0.91], "slab_bonds_parted": {"Mo–N": 3}, "largest_move_of_a_slab_atom_but_H_ang": 1.92, "bader_charge_e": -0.9, "atoms'_Hirshfeld_moments_muB": [0.0, 0.0], "moment_of_the_cell_muB": 0.0, "work_function_eV": 4.14, "distance_to_its_periodic_image_ang": 9.5, "atoms_from_its_middle_ang": ["Rh 1.27 0.00 0.22", "Rh -1.27 0.00 -0.22"], "nearest_slab_atoms_ang": ["N -3.22 0.04 -0.13", "Mo 0.09 -1.58 -1.49", "Mo 0.17 1.71 -1.36", "Mo 2.89 -1.41 -1.40", "Mo -3.27 1.47 -1.42", "Mo -3.30 -1.50 -1.34", "Mo 2.89 1.48 -1.48", "Mo -1.59 0.00 -3.17", "N 1.51 -3.09 -1.16"]}}, "lone_adatom": {"binding_against_the_free_atom_eV": {"PBEsol": 6.01, "r²SCAN+rVV10": 5.14, "RPBE": 4.59}, "in_PBEsol": {"each_atom's_nearest_in_the_slab_ang": ["Mo 2.60, Mo 2.60, Mo 2.65, Mo 2.65"], "heights_over_the_clean_slab's_highest_atom_but_H_ang": [1.35], "largest_move_of_a_slab_atom_but_H_ang": 0.09, "bader_charge_e": -0.57, "atoms'_Hirshfeld_moments_muB": [0.0], "moment_of_the_cell_muB": 0.0, "work_function_eV": 3.9}}, "free_atom's_unpaired_electrons": {"PBEsol": 3.0, "r²SCAN+rVV10": 3.0, "RPBE": 3.0}, "bulk_metal_cohesive_energy_eV": {"PBEsol": 6.67, "r²SCAN+rVV10": 5.79, "RPBE": 4.99}, "clean_slab_in_PBEsol": {"work_function_eV": 3.91}, "notes_on_the_results": {"doubts": ["With 2 Rh a reacted structure lies lower in PBEsol, so the intact ones that the energies use are only metastable.", "The clean slab is magnetic in r²SCAN+rVV10, which may be an artefact, and the energies there include whatever of that magnetism the metal quenches."]}, "run_times": ["relaxations with a learned potential, and not DFT, 5 runs (97 to 98 atoms): 1 to 12 s each on one shared H100.", "search for a cluster's structures on the learned potential PET-MAD-S v1.6.0, 2 runs (97 to 98 atoms): 308 to 450 s each on 8 vCPUs (AMD EPYC).", "search for a cluster's structures on the learned potential PET-OMat-S v1.0.0, 2 runs (97 to 98 atoms): 296 to 578 s each on 8 vCPUs (AMD EPYC).", "PBEsol points of a first look at a cluster, in the DFT code, 6 runs (97 to 98 atoms): 103 to 151 s each on 16 vCPUs (AMD EPYC).", "PBEsol points of a first look at a cluster (first steps chosen on PET-MAD-S v1.6.0, corrected to them), in the DFT code, 7 runs (97 to 98 atoms): 107 to 194 s each on 16 vCPUs (AMD EPYC, Intel Xeon).", "PBEsol points of a first look at a cluster (first steps chosen on PET-OMat-S v1.0.0, corrected to them), in the DFT code, 10 runs (97 to 98 atoms): 114 to 335 s each on 16 vCPUs (AMD EPYC, Intel Xeon).", "PBEsol points that relax a cluster (first steps chosen on PET-MAD-S v1.6.0, corrected to them), in the DFT code, 2 runs (98 atoms): 151 to 164 s each on 8 vCPUs (Intel Xeon).", "PBEsol points that relax a cluster, in the DFT code, 2 runs (98 atoms): 177 to 348 s each on 8 vCPUs (Intel Xeon).", "PBEsol points that relax a cluster (first steps chosen on PET-MAD-S v1.6.0, corrected to them), in the DFT code (98 atoms): 242 s on 16 vCPUs (AMD EPYC).", "PBEsol points that relax a cluster (first steps chosen on PET-OMat-S v1.0.0, corrected to them), in the DFT code, 4 runs (97 to 98 atoms): 69 to 528 s each on 8 vCPUs (Intel Xeon).", "PBEsol points that relax a cluster, with the search for lower states (first steps chosen on PET-MAD-S v1.6.0, corrected to them), in the DFT code, 3 runs (98 atoms): 293 to 724 s each on 32 vCPUs (AMD EPYC, Intel Xeon).", "PBEsol points that relax a cluster, with the search for lower states (first steps chosen on PET-OMat-S v1.0.0, corrected to them), in the DFT code, 2 runs (97 to 98 atoms): 294 to 356 s each on 32 vCPUs (AMD EPYC).", "r²SCAN+rVV10 points that relax a cluster, with the search for lower states (first steps chosen on PET-MAD-S v1.6.0, corrected to them), in the DFT code, 2 runs (98 atoms): 913 to 1,152 s each on 32 vCPUs (AMD EPYC).", "RPBE points that relax a cluster, with the search for lower states (first steps chosen on PET-MAD-S v1.6.0, corrected to them), in the DFT code, 2 runs (98 atoms): 345 to 486 s each on 32 vCPUs (AMD EPYC).", "PBEsol single points of a cluster lifted off its slab, with the search for lower states, in the DFT code, 2 runs (2 atoms): 50 to 97 s each on 8 vCPUs (Intel Xeon).", "r²SCAN+rVV10 relaxation of a clean slab (96 atoms): 4,029 s on 16 vCPUs (AMD EPYC).", "PBEsol relaxation of a clean slab, 2 runs (96 atoms): 168 to 531 s each on 16 vCPUs (AMD EPYC).", "test of whether clusters break a slab's bonds, on the learned potential PET-MAD-S v1.6.0 (100 atoms): 136 s on 4 vCPUs (AMD EPYC).", "test of whether clusters break a slab's bonds, on the learned potential PET-OMat-S v1.0.0 (100 atoms): 100 s on 4 vCPUs (AMD EPYC).", "drawing of a cluster's random starts, 14 runs (97 to 102 atoms): 2 to 3 s each on 4 vCPUs (AMD EPYC).", "r²SCAN+rVV10 points that relax a cluster, with the search for lower states (first steps chosen on PET-OMat-S v1.0.0, corrected to them), in the DFT code (97 atoms): 1,140 s on 32 vCPUs (AMD EPYC).", "RPBE relaxation of a clean slab, 2 runs (96 atoms): 236 to 641 s each on 16 vCPUs (AMD EPYC).", "RPBE points that relax a cluster, with the search for lower states (first steps chosen on PET-OMat-S v1.0.0, corrected to them), in the DFT code (97 atoms): 503 s on 32 vCPUs (Intel Xeon).", "PBEsol single point of a clean slab, with the search for lower states, in the DFT code (96 atoms): 425 s on 16 vCPUs (AMD EPYC).", "PBEsol states of a free atom in the DFT code (1 atoms): 18 s on 8 vCPUs (AMD EPYC).", "PBEsol relaxation of a bulk metal in the DFT code (1 atoms): 8 s on 8 vCPUs (AMD EPYC).", "r²SCAN+rVV10 single point of a clean slab, with the search for lower states, in the DFT code (96 atoms): 1,066 s on 16 vCPUs (AMD EPYC).", "r²SCAN+rVV10 states of a free atom in the DFT code (1 atoms): 51 s on 8 vCPUs (AMD EPYC).", "r²SCAN+rVV10 relaxation of a bulk metal in the DFT code (1 atoms): 11 s on 8 vCPUs (AMD EPYC).", "RPBE single point of a clean slab, with the search for lower states, in the DFT code (96 atoms): 553 s on 16 vCPUs (AMD EPYC).", "RPBE states of a free atom in the DFT code (1 atoms): 24 s on 8 vCPUs (AMD EPYC).", "RPBE relaxation of a bulk metal in the DFT code (1 atoms): 8 s on 8 vCPUs (AMD EPYC)."]}